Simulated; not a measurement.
{"series": "Adsorption of ZrCl4 on α-Al₂O₃(0001)", "what_changes": "how the surface is ended", "about": "These values are gathered from the members' own records, and the series may have further members that aren't given here. A pair of members is compared in the methods that have both. The methods disagree on it if two put it in opposite orders, each by more than any stated margin, and it's otherwise too close to tell if one is within that margin. Signs are counted likewise. A percentage is null where the mean size is within the margin. Agreement between methods doesn't show that they're right.", "quantities": [{"quantity": "adsorption energy, in eV", "methods_and_checks": ["Plane-wave PAW DFT, with one adsorbate in a periodic slab's cell. A learned potential proposed the poses, r²SCAN+rVV10 relaxed the best, and the other functionals took its lowest structure, which they relaxed again on metals and left as it was elsewhere, so another form may be lower in them. Each value is for the lowest structure found in which the adsorbate stays whole, counted from the clean slab and the free adsorbate, and is negative for binding. A member that reacted in every start, or in effect in its lowest structure, is missing. Reactions weren't searched for and no barrier was calculated, so a member with no remark on a lower product may be only metastable too. Members can also differ in their cell, as each one's coverage shows, and unlike surfaces in their slab's thickness and in how fully they're ended."], "members": [{"member": "bare α-Al₂O₃(0001)", "note": "0.7 per nm²; Zr bonded to the surface's O at 2.08 Å; its class is unchecked against measurements", "r²SCAN+rVV10": -4.38, "rev-vdW-DF2": -3.99, "RPBE-D3": -3.77, "HSE06-D3": -4.66, "ωB97M-V": -4.51}, {"member": "chlorinated α-Al₂O₃(0001), with 5.1 terminal Cl and 5.1 bridging OH per nm²", "note": "0.7 per nm²; Zr bonded to the surface's Cl at 2.62 Å; its class is unchecked against measurements", "r²SCAN+rVV10": -0.4, "rev-vdW-DF2": -0.27, "RPBE-D3": -0.12, "HSE06-D3": -0.55, "ωB97M-V": -0.46}, {"member": "fluorinated α-Al₂O₃(0001), with 15.3 bridging F per nm²", "note": "0.7 per nm²; no bond to the surface; its class is unchecked against measurements", "r²SCAN+rVV10": -0.36, "rev-vdW-DF2": -0.3, "RPBE-D3": -0.39, "HSE06-D3": -0.55, "ωB97M-V": -0.39}, {"member": "fluorinated α-Al₂O₃(0001), with 5.1 terminal F and 5.1 bridging F per nm²", "note": "0.7 per nm²; Zr bonded to the surface's F at 2.15 Å; its class is unchecked against measurements", "r²SCAN+rVV10": -1.16, "rev-vdW-DF2": -0.93, "RPBE-D3": -0.79, "HSE06-D3": -1.21, "ωB97M-V": -1.16}, {"member": "hydroxylated α-Al₂O₃(0001), with 15.3 bridging OH per nm²", "note": "0.7 per nm²; Zr bonded to the surface's O at 2.23 Å, hydrogen-bonded; its class is unchecked against measurements", "r²SCAN+rVV10": -2.69, "rev-vdW-DF2": -2.42, "RPBE-D3": -2.28, "HSE06-D3": -2.96, "ωB97M-V": -2.88}, {"member": "hydroxylated α-Al₂O₃(0001), with 5.1 terminal OH and 5.1 bridging OH per nm²", "note": "0.7 per nm²; Zr bonded to the surface's O at 2.32 Å, hydrogen-bonded, with 1 O–H bond of the slab opened; its class is unchecked against measurements", "r²SCAN+rVV10": -2.06, "rev-vdW-DF2": -1.74, "RPBE-D3": -1.55, "HSE06-D3": -2.15, "ωB97M-V": -2.16}], "agreement": {"margin": 0.05, "all methods": {"on_each_member's_sign": {"agree": 6, "disagree": 0}, "on_each_pair's_order": {"agree": 14, "disagree": 1}}, "rev-vdW-DF2 against r²SCAN+rVV10": {"on_each_member's_sign": {"agree": 6, "disagree": 0}, "on_each_pair's_order": {"agree": 14, "disagree": 0, "too_close_to_tell": 1}, "mean_difference": 0.233, "mean_absolute_difference_as_percent_of_the_mean_size": 12.7, "mean_absolute_difference_in_changes_between_members_as_percent_of_their_mean_size": 8.1}, "RPBE-D3 against r²SCAN+rVV10": {"on_each_member's_sign": {"agree": 6, "disagree": 0}, "on_each_pair's_order": {"agree": 14, "disagree": 0, "too_close_to_tell": 1}, "mean_difference": 0.358, "mean_absolute_difference_as_percent_of_the_mean_size": 20.0, "mean_absolute_difference_in_changes_between_members_as_percent_of_their_mean_size": 14.1}, "HSE06-D3 against r²SCAN+rVV10": {"on_each_member's_sign": {"agree": 6, "disagree": 0}, "on_each_pair's_order": {"agree": 14, "disagree": 0, "too_close_to_tell": 1}, "mean_difference": -0.172, "mean_absolute_difference_as_percent_of_the_mean_size": 9.3, "mean_absolute_difference_in_changes_between_members_as_percent_of_their_mean_size": 6.2}, "ωB97M-V against r²SCAN+rVV10": {"on_each_member's_sign": {"agree": 6, "disagree": 0}, "on_each_pair's_order": {"agree": 14, "disagree": 0, "too_close_to_tell": 1}, "mean_difference": -0.085, "mean_absolute_difference_as_percent_of_the_mean_size": 4.6, "mean_absolute_difference_in_changes_between_members_as_percent_of_their_mean_size": 4.6}}}]}